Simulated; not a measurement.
{"property": "how strain changes a point defect's energies", "host": "β-Ga2O3", "formula": "Ga2O3", "defect": "Ca on a site of Ga paired with Ti on a site of Ga", "symbol": "Ca_Ga–Ti_Ga", "method": "Plane-wave PAW DFT, in a supercell of 170 sites with one k-point away from Γ, Gaussian smearing of 0.01 eV and no symmetry, at 0 K and without vibrations, dispersion or spin–orbit coupling. Each charge starts from its own lowest site, structure and spin, which a search of many sites, rebonded shapes and random moves had found in r²SCAN and HSE06, without strain and with an older build. HSE06 relaxed the atoms to 0.005 eV/Å without strain, and to 0.01 at each strain of the series. DD-r²SCAN, r²SCAN and HSEsol each moved the atoms again, without strain. Each method has its own lattice and elastic constants, and its cutoff's middle is 510 eV in HSE06, 570 eV in DD-r²SCAN, 570 eV in r²SCAN and 570 eV in HSEsol. DD-r²SCAN is a dielectric-dependent global hybrid on r²SCAN, whose 26.5% of exact exchange is the inverse of r²SCAN's optical permittivity. G₀W₀ gives only the slope of the host's gap, on r²SCAN's orbitals and lattice and among 4×2×2 k-points, and warned that its gap or screening isn't converged. Each relaxed cell was searched for lower electronic states, with an open shell's net spin held. A strained one starts from the unstrained structure and magnetic order, so another form may come lower under strain. Dipoles come from the stress less the perfect supercell's, averaged over the defect's own symmetry. Charged formation energies have Kumagai and Oba's correction, with r²SCAN's static permittivity and its slope in the strain. Their dipoles take the band edge's own slope, in place of the program's estimated offset.", "known_error": "Against measurements, and as a share of their mean size, HSE06 missed the volumes of 12 dopants in Si, Ge, GaAs and diamond by 20% on average, the pressure shifts of 16 levels in Si, Ge, GaAs and InP by 19%, and the traceless dipoles of 6 defects in Si and diamond by 26%, with every clear sign right. Most of those levels' shifts are largely the band's own. No other host was checked, and so no oxide or nitride.", "definitions": "Strain and stress are positive in tension. The conventional cell's a lies along x and its b in the plane of x and y, and tensors are listed as xx, yy, zz, yz, xz and xy. The elastic dipole is minus the formation energy's slope in the strain, with the atoms' chemical potentials fixed. The relaxation volume is that energy's slope in the pressure, where 1 Å³ is 6.24 meV/GPa. It's the crystal's change of volume at a fixed number of sites. An atom's listed neighbours are only its nearest, and may leave out bonds that are over about a tenth longer. A charged defect's values depend on where its electrons go, and have the Fermi level tied to the valence band's top unless they name the conduction band. Where a strain splits either edge, dipoles and slopes take its mean, while the series takes the highest valence state and the lowest conduction one. Under biaxial strain the crystal is a film on the named plane with a free face, and under uniaxial stress a bar along the named direction with free sides, both by linear elasticity. The values hold only for the printed form and its copies under the host's symmetry. Any form on an unlike site or along an unlike bond wasn't strained, though it can lie close in energy and have slopes of the other sign.", "notes": ["All the methods share a supercell and k-point that needn't have the host's symmetry. Where an unpaired electron has nearly equal orbitals to choose from, that can pick one or turn the dipole.", "r²SCAN has no value for the charge +1, since its spin was shared out differently.", "At a biaxial strain of -2% in HSE06, the charge +1 may have changed its form, as an atom moved 0.23 Å and its spin moved."], "host_crystal": {"space_group": "C2/m", "a_b_c_Å": {"HSE06": [12.279, 3.042, 5.808], "DD-r²SCAN": [12.163, 3.017, 5.77], "r²SCAN": [12.256, 3.04, 5.809], "HSEsol": [12.166, 3.019, 5.764]}, "β_in_HSE06_degrees": 103.8, "volume_per_atom_Å3": {"HSE06": 10.53, "DD-r²SCAN": 10.28, "r²SCAN": 10.51, "HSEsol": 10.28}, "bulk_modulus_GPa": {"HSE06": 181, "DD-r²SCAN": 197, "r²SCAN": 181, "HSEsol": 190}, "elastic_constants_in_HSE06_GPa": {"C11": 246, "C12": 127, "C13": 135, "C15": -19, "C22": 357, "C23": 81, "C25": 14, "C33": 358, "C35": 8, "C44": 52, "C46": 18, "C55": 76, "C66": 99}, "band_gap_eV": {"HSE06": 4.19, "DD-r²SCAN": 5.74, "r²SCAN": 3.02, "HSEsol": 4.31}, "gap_under_pressure_meV_per_GPa": {"HSE06": 46.3, "DD-r²SCAN": 44.7, "r²SCAN": 45.0, "HSEsol": 44.4, "G₀W₀": 53.8}, "dipole_to_add_per_unit_charge_for_the_conduction_band_in_HSE06_eV": [8.4, 7.8, 9.0, 0.0, -0.6, 0.0]}, "states": [{"charge": 1, "net_spin_μB": 1, "structure_in_HSE06": {"point_group_within_0.04_Å": "1", "in_words": "One Ti has 6 O at 1.80 to 2.12 Å, and lies on a site of Ga, which in the perfect crystal has 6 neighbours at a mean 2.00 Å. One Ca has 6 O at 2.14 to 2.30 Å and 1 Ti at 3.09 Å, and lies on a site of Ga, which in the perfect crystal has 6 neighbours at a mean 2.00 Å. The host's other largest moves are O by 0.40 Å and O by 0.33 Å. The largest moments, in μB, are 0.80 on O.", "nearest_atoms_Å": ["Ti 0.01 1.55 0.01", "Ca -0.01 -1.55 -0.01", "O 0.38 0.30 -1.24", "O 0.31 3.06 -1.10", "O -1.92 1.51 -0.29", "O -0.12 0.19 1.49", "O 1.92 1.55 0.69", "O -0.15 3.08 1.46", "O -2.11 -1.53 -0.37", "O 2.07 -1.53 0.82", "O -0.11 -3.24 1.51", "O 0.41 -3.38 -1.34"]}, "Bader_charges_and_volumes_in_HSE06": "Ti +2.44 e and 6.7 Å³; Ca +1.59 e and 10.5 Å³; the perfect host's Ga +2.01 e and 7.7 Å³; the perfect host's O -1.34 e and 12.4 Å³", "elastic_dipole_eV": {"HSE06": [14.8, 18.7, 14.8, -1.0, 2.4, 0.0], "DD-r²SCAN": [16.4, 20.9, 16.2, -1.1, 2.5, -0.1], "HSEsol": [11.3, 17.0, 11.7, -1.6, 2.4, 1.8]}, "relaxation_volume_Å3": {"HSE06": 14.2, "DD-r²SCAN": 14.4, "HSEsol": 11.1}, "relaxation_volume_with_the_Fermi_level_at_the_conduction_band_Å3": {"HSE06": 21.6, "DD-r²SCAN": 21.6, "HSEsol": 18.2}, "slopes_of_the_formation_energy": {"meV_per_%_of_biaxial_strain": {"(0 0 1)": {"HSE06": -248, "DD-r²SCAN": -275, "HSEsol": -212}}, "meV_per_%_of_strain_under_uniaxial_stress": {"[1 0 0]": {"HSE06": -54, "DD-r²SCAN": -60, "HSEsol": -34}}}}, {"charge": 0, "net_spin_μB": 0, "structure_in_HSE06": {"point_group_within_0.1_Å": "1", "in_words": "One Ti has 6 O at 1.79 to 2.12 Å, and lies on a site of Ga, which in the perfect crystal has 6 neighbours at a mean 2.00 Å. One Ca has 6 O at 2.15 to 2.35 Å, 1 Ga at 3.06 Å and 1 Ti at 3.11 Å, and lies on a site of Ga, which in the perfect crystal has 6 neighbours at a mean 2.00 Å. The host's other largest moves are O by 0.34 Å and O by 0.33 Å.", "nearest_atoms_Å": ["Ti 0.01 1.55 0.02", "Ca -0.01 -1.55 -0.02", "O 0.38 0.32 -1.23", "O 0.30 3.08 -1.09", "O -1.92 1.53 -0.28", "O -0.13 0.22 1.51", "O 1.92 1.58 0.71", "O -0.15 3.10 1.46", "O -2.13 -1.50 -0.34", "O 0.49 -3.30 -1.22", "O 2.07 -1.49 0.85", "O -0.11 -3.21 1.55", "Ga 0.02 -4.61 0.06"]}, "Bader_charges_and_volumes_in_HSE06": "Ti +2.44 e and 6.7 Å³; Ca +1.58 e and 10.4 Å³", "elastic_dipole_eV": {"HSE06": [14.5, 17.6, 13.0, 0.3, 0.8, 0.0], "DD-r²SCAN": [15.7, 19.5, 14.4, 0.2, 0.8, -0.1], "r²SCAN": [14.6, 17.7, 13.2, 0.3, 0.6, 0.0], "HSEsol": [14.6, 17.9, 13.3, 0.3, 0.6, 0.0]}, "relaxation_volume_Å3": {"HSE06": 13.3, "DD-r²SCAN": 13.4, "r²SCAN": 13.4, "HSEsol": 12.8}, "slopes_of_the_formation_energy": {"meV_per_%_of_biaxial_strain": {"(0 0 1)": {"HSE06": -243, "DD-r²SCAN": -263, "r²SCAN": -241, "HSEsol": -241}}, "meV_per_%_of_strain_under_uniaxial_stress": {"[1 0 0]": {"HSE06": -54, "DD-r²SCAN": -57, "r²SCAN": -53, "HSEsol": -53}}}}], "levels": [{"transition": "(+1/0)", "above_the_valence_band_eV": {"HSE06": 0.49, "DD-r²SCAN": 1.25, "HSEsol": 0.45}, "growth_of_its_distance_from_the_valence_band_meV_per_GPa": {"HSE06": -5, "DD-r²SCAN": -6, "HSEsol": 11}, "growth_of_its_distance_from_the_conduction_band_meV_per_GPa": {"HSE06": 52, "DD-r²SCAN": 51, "HSEsol": 33}}], "agreement_of_the_methods": "Each of the defect's volumes and slopes has 3 to 4 methods. Of the 9 that aren't close to zero, they differ on the sign of 1 (the shift of (+1/0) from the valence band), and their range is a median 23% of the largest size. They differ on the order of the charges' volumes.", "series_in_HSE06": {"hydrostatic_pressure": {"volume_change_%": [-1.5, 0.0, 1.5], "pressure_GPa": [2.8, 0.0, -2.63], "band_gap_eV": [4.316, 4.19, 4.065], "charge_+1": {"change_in_formation_energy_meV": [234, 0, -239], "the_same_at_the_conduction_band_meV": [360, 0, -365], "mean_distance_from_Ti_to_its_4_nearest_O_Å": [1.91, 1.917, 1.924], "mean_distance_from_Ca_to_its_6_nearest_O_Å": [2.242, 2.25, 2.261]}, "charge_0": {"change_in_formation_energy_meV": [226, 0, -224], "mean_distance_from_Ti_to_its_4_nearest_O_Å": [1.909, 1.916, 1.923], "mean_distance_from_Ca_to_its_6_nearest_O_Å": [2.235, 2.246, 2.257]}, "(+1/0)_above_the_valence_band_eV": [0.487, 0.494, 0.51]}, "biaxial_strain_on_(0 0 1)": {"strain_%": [-2.0, -1.0, 0.0, 1.0, 2.0], "stress_GPa": [-7.17, -3.62, 0.0, 3.62, 7.17], "volume_change_per_unit_strain": 1.39, "band_gap_eV": [4.386, 4.293, 4.19, 4.038, 3.861], "rise_of_the_valence_top_beyond_its_mean_slope_meV": [-2, -1, 0, 41, 98], "charge_+1": {"change_in_formation_energy_meV": [454, 242, 0, -207, -402], "the_same_at_the_conduction_band_meV": [649, 345, 0, -359, -731], "mean_distance_from_Ti_to_its_4_nearest_O_Å": [1.904, 1.911, 1.917, 1.922, 1.927], "mean_distance_from_Ca_to_its_6_nearest_O_Å": [2.238, 2.239, 2.25, 2.262, 2.275]}, "charge_0": {"change_in_formation_energy_meV": [472, 240, 0, -244, -491], "mean_distance_from_Ti_to_its_4_nearest_O_Å": [1.905, 1.91, 1.916, 1.921, 1.926], "mean_distance_from_Ca_to_its_6_nearest_O_Å": [2.222, 2.233, 2.246, 2.259, 2.272]}, "(+1/0)_above_the_valence_band_eV": [0.513, 0.492, 0.494, 0.457, 0.406]}, "uniaxial_stress_along_[1 0 0]": {"strain_%": [-1.0, 0.0, 1.0], "stress_GPa": [-1.6, 0.0, 1.59], "volume_change_per_unit_strain": 0.39, "band_gap_eV": [4.221, 4.19, 4.157], "charge_+1": {"change_in_formation_energy_meV": [53, 0, -50], "the_same_at_the_conduction_band_meV": [84, 0, -83], "mean_distance_from_Ti_to_its_4_nearest_O_Å": [1.917, 1.917, 1.917], "mean_distance_from_Ca_to_its_6_nearest_O_Å": [2.249, 2.25, 2.252]}, "charge_0": {"change_in_formation_energy_meV": [54, 0, -54], "mean_distance_from_Ti_to_its_4_nearest_O_Å": [1.916, 1.916, 1.916], "mean_distance_from_Ca_to_its_6_nearest_O_Å": [2.244, 2.246, 2.248]}, "(+1/0)_above_the_valence_band_eV": [0.496, 0.494, 0.491]}}, "run_times": ["HSE06 relaxation and search for lower states of the perfect supercell, in the DFT code (170 atoms): 29 s on one H200.", "HSE06 relaxation and search for lower states, in the DFT code, 2 runs (170 atoms): 32 to 43 s each on one H100.", "HSE06 relaxations and searches for lower states under strain of the perfect supercell, in the DFT code, 2 runs (170 atoms): 53 to 57 s each on one H200.", "HSE06 relaxations and searches for lower states under strain of the perfect supercell, in the DFT code (170 atoms): 91 s on one H100.", "HSE06 relaxations and searches for lower states under strain, in the DFT code, 2 runs (170 atoms): 198 to 327 s each on one H100.", "DD-r²SCAN relaxation and search for lower states of the perfect supercell, in the DFT code (170 atoms): 42 s on one H200.", "DD-r²SCAN relaxation and search for lower states, in the DFT code, 2 runs (170 atoms): 48 to 65 s each on one H100.", "r²SCAN relaxation and search for lower states of the perfect supercell, in the DFT code (170 atoms): 139 s on 8 vCPUs (AMD EPYC).", "r²SCAN relaxation and search for lower states, in the DFT code, 2 runs (170 atoms): 318 to 936 s each on 8 vCPUs (AMD EPYC 9755).", "HSEsol relaxation and search for lower states of the perfect supercell, in the DFT code (170 atoms): 41 s on one H100.", "HSEsol relaxation and search for lower states, in the DFT code, 2 runs (170 atoms): 44 to 102 s each on one H100."]}